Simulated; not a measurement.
{"material": "amorphous Si₄₇La₃₆Y₁₇ oxide", "family": "silicate, aluminate and oxynitride glasses", "design": {"Al": 0, "Mg": 0, "Sr": 0, "La": 36, "Y": 17, "Sc": 0, "Ta": 0, "Ti": 0, "nitrogen": 0}, "nominal_atomic_percent": {"Si": 17.18, "La": 13.16, "Y": 6.22, "O": 63.44}, "method": "One small cell of this glass, which a learned potential quenched from the melt. r²SCAN in the DFT code relaxed the atoms without spin, in a cell whose volume the potential had set, and HSE06 was run on the result. A gap lies between a cell's highest filled and lowest empty levels at Γ, so tail and defect states count. The formation energy is from the elements' crystals and O₂ and N₂ molecules, with no correction. The quench is many orders of magnitude faster than any real melt's, and the glass has no hydrogen or pores, so a deposited film may be denser or lighter. This composition may crystallise or unmix when it is really melted.", "check_against_measurements": "None of these values has been checked against measurements.", "atoms_in_the_cell": {"La": 11, "O": 52, "Si": 14, "Y": 5}, "shows_crystalline_order": false, "formation_energy_ev_per_atom": -3.389, "r2scan_gap_ev": 4.523, "hse06_gap_ev": 5.794, "relaxation": {"converged": true, "steps": 9, "energy_change_ev": -0.118, "largest_force_left_ev_per_angstrom": 0.042}, "structure_from_the_learned_potential": {"cubic_cell_side_angstrom": 10.579, "positions_angstrom": {"La": [[2.276, 10.491, 6.524], [6.008, 2.951, 6.333], [9.872, 2.226, 0.446], [1.898, 5.131, 1.782], [8.65, 9.303, 2.02], [3.321, 9.795, 10.569], [9.71, 9.006, 8.74], [4.858, 0.267, 3.732], [6.121, 7.752, 9.004], [2.262, 3.735, 8.386], [4.159, 6.369, 6.083]], "O": [[10.238, 0.171, 1.308], [1.78, 8.624, 9.048], [3.404, 4.245, 6.371], [8.585, 8.785, 4.819], [4.903, 7.898, 0.551], [8.177, 0.639, 3.305], [6.129, 9.453, 2.232], [9.194, 0.961, 8.738], [4.336, 1.279, 6.929], [9.42, 7.807, 0.07], [5.827, 5.042, 4.272], [3.123, 3.501, 0.112], [1.907, 7.054, 2.845], [3.361, 4.255, 3.519], [6.754, 6.926, 2.429], [7.458, 1.841, 10.482], [7.866, 3.877, 7.684], [9.909, 4.872, 1.436], [6.067, 5.798, 7.388], [5.329, 2.532, 4.101], [4.414, 7.591, 3.183], [7.602, 8.543, 7.268], [2.849, 9.552, 2.463], [4.588, 9.502, 8.16], [5.574, 3.74, 8.861], [0.204, 9.178, 3.748], [0.094, 9.437, 6.459], [10.476, 3.634, 9.26], [8.201, 2.332, 5.491], [2.922, 8.54, 5.006], [6.663, 7.192, 5.096], [6.087, 9.759, 5.371], [0.324, 4.547, 6.497], [4.641, 0.969, 9.613], [10.476, 1.68, 4.425], [10.489, 7.023, 5.387], [3.85, 1.363, 1.483], [3.836, 6.905, 8.536], [1.77, 6.563, 7.236], [2.605, 1.059, 4.544], [7.404, 5.658, 9.668], [1.421, 2.515, 1.903], [0.444, 4.528, 3.697], [9.872, 6.641, 7.939], [6.653, 0.902, 8.003], [1.87, 1.171, 10.258], [1.331, 2.068, 7.003], [8.856, 3.091, 2.94], [7.554, 9.796, 9.872], [5.48, 4.059, 1.858], [8.463, 5.546, 3.748], [1.6, 6.005, 9.828]], "Si": [[2.248, 7.075, 8.771], [7.666, 0.727, 9.311], [9.571, 4.568, 3.022], [2.864, 8.193, 3.407], [6.77, 4.783, 8.462], [2.568, 2.116, 0.801], [5.52, 7.97, 2.043], [4.944, 3.928, 3.343], [0.234, 6.154, 6.718], [6.978, 6.164, 3.87], [7.203, 8.667, 5.706], [8.873, 1.851, 4.076], [5.054, 0.467, 8.13], [10.194, 8.616, 5.133]], "Y": [[1.794, 3.215, 4.965], [5.418, 2.738, 0.201], [9.631, 5.76, 9.978], [9.703, 2.716, 7.252], [1.103, 0.419, 3.002]]}}, "structure_relaxed_by_dft": {"cubic_cell_side_angstrom": 10.579, "positions_angstrom": {"La": [[2.261, 10.501, 6.498], [6.008, 2.952, 6.318], [9.873, 2.244, 0.462], [1.919, 5.148, 1.759], [8.615, 9.314, 2.06], [3.364, 9.808, 10.56], [9.737, 9.029, 8.737], [4.912, 0.251, 3.755], [6.169, 7.74, 9.058], [2.265, 3.768, 8.404], [4.154, 6.377, 6.083]], "O": [[10.16, 0.184, 1.351], [1.788, 8.632, 9.03], [3.451, 4.237, 6.354], [8.578, 8.814, 4.821], [4.887, 7.836, 0.577], [8.067, 0.65, 3.368], [6.095, 9.437, 2.209], [9.195, 0.99, 8.761], [4.406, 1.194, 6.843], [9.358, 7.8, 10.579], [5.842, 5.023, 4.27], [3.086, 3.475, 0.119], [1.922, 7.091, 2.787], [3.362, 4.293, 3.518], [6.751, 6.921, 2.439], [7.439, 1.842, 10.498], [7.858, 3.854, 7.729], [9.922, 4.85, 1.411], [6.068, 5.794, 7.398], [5.299, 2.543, 4.084], [4.421, 7.596, 3.237], [7.611, 8.519, 7.286], [2.882, 9.572, 2.472], [4.664, 9.506, 8.273], [5.533, 3.746, 8.846], [0.166, 9.158, 3.698], [0.096, 9.453, 6.42], [10.527, 3.63, 9.239], [8.197, 2.372, 5.49], [2.872, 8.576, 4.989], [6.731, 7.14, 5.112], [6.055, 9.656, 5.379], [0.335, 4.567, 6.485], [4.535, 1.076, 9.537], [10.45, 1.639, 4.434], [10.488, 7.036, 5.37], [3.883, 1.38, 1.496], [3.842, 6.897, 8.519], [1.784, 6.586, 7.204], [2.602, 1.069, 4.548], [7.386, 5.63, 9.688], [1.433, 2.509, 1.933], [0.457, 4.527, 3.68], [9.897, 6.654, 7.937], [6.658, 0.939, 8.034], [1.833, 1.093, 10.382], [1.351, 2.098, 7.004], [8.884, 3.062, 2.926], [7.551, 9.806, 9.876], [5.459, 4.093, 1.846], [8.482, 5.527, 3.707], [1.595, 6.023, 9.807]], "Si": [[2.251, 7.087, 8.75], [7.673, 0.74, 9.328], [9.587, 4.542, 2.992], [2.866, 8.21, 3.401], [6.75, 4.773, 8.476], [2.574, 2.1, 0.837], [5.502, 7.941, 2.061], [4.938, 3.939, 3.33], [0.238, 6.172, 6.7], [6.996, 6.14, 3.862], [7.222, 8.621, 5.723], [8.853, 1.84, 4.089], [5.073, 0.48, 8.131], [10.186, 8.627, 5.11]], "Y": [[1.816, 3.211, 4.949], [5.412, 2.753, 0.197], [9.638, 5.762, 9.948], [9.713, 2.731, 7.255], [1.098, 0.406, 2.996]]}}, "run_times": ["a learned potential's quench at 7 K/ps in LAMMPS, 4 melts to a run, 4 runs (402 atoms): 3,534 to 3,935 s each on 4 vCPUs (AMD EPYC).", "a learned potential's quench of 6 small cells in LAMMPS (82 atoms): 274 s on 4 vCPUs (AMD EPYC).", "r²SCAN relaxation, 6 runs (82 atoms): 65 to 102 s each on 16 vCPUs (Intel Xeon).", "r²SCAN single point, 6 runs (82 atoms): 9 to 16 s each on 16 vCPUs (Intel Xeon).", "HSE06 single point, 6 runs (82 atoms): 19 to 41 s each on 16 vCPUs (Intel Xeon)."]}